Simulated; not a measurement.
{"property": "wetting of a surface by a metal: the energies of its first pseudomorphic layers", "metal": "Rh", "substrate": "Au(111)", "series": ["Whole layers on Au(111), by the metal", "Whole layers of Rh, by the substrate"], "slab": "The slab was cut from the bulk crystal, and its lowest 2 atoms are held. Its cell has 8 atoms.", "method": "Plane-wave PAW DFT, with a dipole correction, a 17×17 k-mesh and 0.15 eV of Gaussian smearing, from which the energies are extrapolated to none. r²SCAN+rVV10 (cutoff 450 eV) chose the structures. PBEsol (420 eV), rev-vdW-DF2 (420 eV) and RPBE (420 eV) relaxed those again wherever they give a value, with no wider search. Each of these has its own lattice constant. In the DFT code each final energy had a search for lower electronic states with collinear spins, which doesn't try every magnetic order. There is no spin–orbit, zero-point or thermal term, and no vibrations were calculated. The free atom is in each method's lowest state, which needn't be the real atom's.", "search": "Each layer has one atom in the face's smallest cell. It was relaxed from each deep hollow of the best stack so far. Each method then relaxed the best again from a shifted start with no symmetry, while the other places may be saddles. The buried layer began as the first, with its atom and the substrate's top one swapped. The face's smallest cell allows nothing with a longer period, such as a slightly denser or looser layer, a dislocation, a ripple, or an alloy or antiferromagnetic order within a layer, any of which could lie lower. The clean face is unreconstructed too, which favours wetting where the real one reconstructs.", "definitions": "A layer's energy is the best stack's with it less the best without it, for each atom, over the unstrained bulk metal. If the first is negative, a whole layer is lower than large islands on this bare surface, so the metal wets it in equilibrium. If it's positive, this pseudomorphic layer alone doesn't wet.", "known_errors": "This method missed our own mark against measurements. In r²SCAN+rVV10 the first layer's sign gave the observed growth in 29 of 35 pairs, and wrongly said 'wets' in 1 and 'does not wet' in 5, while guessing that metals alone are wetted gets 29. Most of the latter misses are cobalt's. Real growth needn't be in equilibrium, and no nitride or carbide was among those pairs. On twelve of their own faces, metals' layers, which should be zero, were within 0.04 eV of it (about 1% of their cohesive energies). The smallest cell can hold a layer that isn't stable. Growing a stack layer by layer can miss a lower one. ", "layers'_energies_over_the_bulk_metal_eV": {"layer 1": {"r²SCAN+rVV10": 1.06, "PBEsol": 1.14, "rev-vdW-DF2": 1.1, "RPBE": 1.06}, "layer 2": {"r²SCAN+rVV10": -0.03, "PBEsol": 0.1, "rev-vdW-DF2": 0.1, "RPBE": 0.07}, "layer 3": {"r²SCAN+rVV10": 0.19, "PBEsol": 0.22, "rev-vdW-DF2": 0.22, "RPBE": 0.2}}, "agreement_on_the_sign": {"layer 1": "all 4 methods agree", "layer 2": "too close to tell, as a value is within 0.04 eV of zero", "layer 3": "all 4 methods agree"}, "first_layer's_change_of_the_surface_energy_J_per_m2": {"r²SCAN+rVV10": 2.34, "PBEsol": 2.52, "rev-vdW-DF2": 2.39, "RPBE": 2.23}, "first_layer's_binding_against_free_atoms_eV": {"r²SCAN+rVV10": 4.73, "PBEsol": 5.54, "rev-vdW-DF2": 5.01, "RPBE": 3.92}, "first_layer_buried_under_the_substrate's_top_layer_over_lying_on_it_eV": {"r²SCAN+rVV10": -0.5, "PBEsol": -0.55, "rev-vdW-DF2": -0.53, "RPBE": -0.51}, "free_atom's_unpaired_electrons": {"r²SCAN+rVV10": 3.0, "PBEsol": 3.0, "rev-vdW-DF2": 3.0, "RPBE": 3.0}, "bulk_metal_cohesive_energy_eV": {"r²SCAN+rVV10": 5.79, "PBEsol": 6.68, "rev-vdW-DF2": 6.11, "RPBE": 4.99}, "in_r²SCAN+rVV10": {"surface_cell_ang": [[2.9, 0.0], [1.45, 2.511]], "bulk_metal": "fcc, with a = 3.788 Å", "principal_strains_of_the_layers_percent": {"against its own fcc (111)": [8.2, 8.2]}, "clean_slab": {"work_function_eV": 5.26}, "with 1 layer": {"neighbours_beneath_from_the_first_layer_up": ["3 Au at 2.77 Å, and straight above Au at a depth of 6.95 Å"], "top_layer's_other_places_over_this_one_eV": {"3 Au at 2.79 Å, and straight above Au at a depth of 4.61 Å": 0.02}, "bader_charges_from_the_first_layer_up_e": [0.05], "Hirshfeld_moments_from_the_first_layer_up_muB": [1.19], "top_layer's_d_band_centre_within_-10_to_8_eV_of_the_Fermi_level_eV": -1.39, "work_function_eV": 5.37, "atoms_ang": ["Au 1.450 0.837 2.000", "Au 2.900 1.674 4.368", "Au 0.000 0.000 6.728", "Au 1.450 0.837 9.103", "Au 2.900 1.674 11.476", "Au 0.000 -0.001 13.852", "Au 1.450 0.836 16.221", "Au 2.900 1.672 18.587", "Rh 4.349 2.510 20.798"]}, "with 2 layers": {"neighbours_beneath_from_the_first_layer_up": ["3 Au at 2.83 Å, and straight above Au at a depth of 7.02 Å", "3 Rh at 2.61 Å, and straight above Au at a depth of 6.66 Å"], "top_layer's_other_places_over_this_one_eV": {"3 Rh at 2.61 Å, and straight above Au at a depth of 4.27 Å": 0.0}, "bader_charges_from_the_first_layer_up_e": [0.11, -0.03], "Hirshfeld_moments_from_the_first_layer_up_muB": [1.29, 1.49], "top_layer's_d_band_centre_within_-10_to_8_eV_of_the_Fermi_level_eV": -1.65, "work_function_eV": 4.77, "atoms_ang": ["Au 1.450 0.837 2.000", "Au 2.900 1.674 4.368", "Au 0.000 0.000 6.729", "Au 1.449 0.837 9.104", "Au 2.899 1.674 11.476", "Au -0.001 0.000 13.853", "Au 1.449 0.837 16.226", "Au 2.899 1.674 18.599", "Rh 4.349 2.511 20.878", "Rh 5.799 3.348 22.884"]}, "with 3 layers": {"neighbours_beneath_from_the_first_layer_up": ["3 Au at 2.81 Å, and straight above Au at a depth of 7.00 Å", "3 Rh at 2.64 Å, and straight above Au at a depth of 6.67 Å", "3 Rh at 2.62 Å, and straight above Rh at a depth of 4.05 Å"], "top_layer's_other_places_over_this_one_eV": {"3 Rh at 2.62 Å, and straight above Au at a depth of 6.30 Å": 0.14}, "bader_charges_from_the_first_layer_up_e": [0.05, 0.08, -0.05], "Hirshfeld_moments_from_the_first_layer_up_muB": [0.94, 1.28, 1.34], "top_layer's_d_band_centre_within_-10_to_8_eV_of_the_Fermi_level_eV": -1.62, "work_function_eV": 4.76, "atoms_ang": ["Au 1.450 0.837 2.000", "Au 2.900 1.674 4.368", "Au -0.001 0.000 6.730", "Au 1.447 0.838 9.104", "Au 2.896 1.675 11.477", "Au -0.006 0.002 13.853", "Au 1.443 0.839 16.225", "Au 2.892 1.676 18.594", "Rh 4.341 2.514 20.856", "Rh 5.791 3.351 22.894", "Rh 8.691 5.025 24.906"]}, "with the buried layer": {"top_atoms_ang": ["Au 0.000 -0.007 13.853", "Au 1.450 0.830 16.202", "Rh 2.900 1.667 18.408", "Au 4.349 2.504 20.635"]}}, "run_times": ["r²SCAN+rVV10 relaxation of a bulk metal in the DFT code, 2 runs (1 atoms): 8 to 9 s each on 8 vCPUs (AMD EPYC).", "r²SCAN+rVV10 relaxation of a clean slab (8 atoms): 70 s on 16 vCPUs (AMD EPYC).", "r²SCAN+rVV10 relaxation of whole layers, with the search for lower states, in the DFT code, 8 runs (9 to 11 atoms): 319 to 753 s each on 8 vCPUs (AMD EPYC).", "r²SCAN+rVV10 relaxation of whole layers from a shifted start, with no symmetry, in the DFT code, 4 runs (9 to 11 atoms): 88 to 159 s each on 8 vCPUs (AMD EPYC).", "PBEsol relaxation of a bulk metal in the DFT code, 2 runs (1 atoms): 7 to 8 s each on 8 vCPUs (AMD EPYC).", "PBEsol relaxation of a clean slab (8 atoms): 6 s on 16 vCPUs (AMD EPYC).", "PBEsol relaxation of whole layers, with the search for lower states, in the DFT code, 4 runs (9 to 11 atoms): 116 to 335 s each on 8 vCPUs (AMD EPYC).", "PBEsol relaxation of whole layers from a shifted start, with no symmetry, in the DFT code, 4 runs (9 to 11 atoms): 85 to 303 s each on 8 vCPUs (AMD EPYC).", "rev-vdW-DF2 relaxation of a bulk metal in the DFT code, 2 runs (1 atoms): 7 to 8 s each on 8 vCPUs (AMD EPYC).", "rev-vdW-DF2 relaxation of a clean slab (8 atoms): 6 s on 16 vCPUs (AMD EPYC).", "rev-vdW-DF2 relaxation of whole layers, with the search for lower states, in the DFT code, 4 runs (9 to 11 atoms): 100 to 265 s each on 8 vCPUs (AMD EPYC).", "rev-vdW-DF2 relaxation of whole layers from a shifted start, with no symmetry, in the DFT code, 4 runs (9 to 11 atoms): 71 to 128 s each on 8 vCPUs (AMD EPYC).", "RPBE relaxation of a bulk metal in the DFT code, 2 runs (1 atoms): 7 to 8 s each on 8 vCPUs (AMD EPYC).", "RPBE relaxation of a clean slab (8 atoms): 7 s on 16 vCPUs (AMD EPYC).", "RPBE relaxation of whole layers, with the search for lower states, in the DFT code, 4 runs (9 to 11 atoms): 64 to 270 s each on 8 vCPUs (AMD EPYC).", "RPBE relaxation of whole layers from a shifted start, with no symmetry, in the DFT code, 4 runs (9 to 11 atoms): 69 to 150 s each on 8 vCPUs (AMD EPYC, Intel Xeon).", "r²SCAN+rVV10 single point of a clean slab, with the search for lower states, in the DFT code (8 atoms): 63 s on 16 vCPUs (AMD EPYC).", "r²SCAN+rVV10 states of a free atom in the DFT code (1 atoms): 35 s on 8 vCPUs (AMD EPYC).", "PBEsol single point of a clean slab, with the search for lower states, in the DFT code (8 atoms): 35 s on 16 vCPUs (AMD EPYC).", "PBEsol states of a free atom in the DFT code (1 atoms): 15 s on 8 vCPUs (AMD EPYC).", "rev-vdW-DF2 single point of a clean slab, with the search for lower states, in the DFT code (8 atoms): 36 s on 16 vCPUs (AMD EPYC).", "rev-vdW-DF2 states of a free atom in the DFT code (1 atoms): 26 s on 8 vCPUs (AMD EPYC).", "RPBE single point of a clean slab, with the search for lower states, in the DFT code (8 atoms): 32 s on 16 vCPUs (AMD EPYC).", "RPBE states of a free atom in the DFT code (1 atoms): 13 s on 8 vCPUs (AMD EPYC)."]}